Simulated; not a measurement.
{"series": "Local modes of C_O–Y_Zr(+2) across hosts", "what_changes": "the host", "about": "These values are gathered from the members' own records, and the series may have further members that aren't given here. A pair of members is compared in the methods that have both. The methods disagree on it if two put it in opposite orders, each by more than any stated margin, and it's otherwise too close to tell if one is within that margin. Signs are counted likewise. A percentage is null where the mean size is within the margin. Agreement between methods doesn't show that they're right.", "quantities": [{"quantity": "the harmonic wavenumber of the highest local vibrational mode of the defect's light atoms and their neighbours, in cm⁻¹", "methods_and_checks": ["Plane-wave PAW DFT in VASP, by finite displacements, in cells of 64 to 224 sites. Each method relaxes the defect itself, on one fixed lattice. A mode counts as local only outside the host's phonon bands, so a defect with none may still vibrate faster than one whose mode lies in a gap between them. Another method's value is for the mode that is highest in r²SCAN, though it may not be that method's own highest. It's r²SCAN's value times their ratio, which may be from a smaller cell or fewer k-points. A small v is a vacancy. For modes of heavier atoms, r²SCAN passed a check against 45 measured lines in semiconductors, with none in an oxide. It found no mode for one. Its harmonic values of the rest were 2.0% off on average and 9% at worst, and its changes between defects in one host were 8% off, with the right sign in 269 of the 270 that were over 3%. HSE06 was about 2% off, and PBEsol and RPBE 3 to 4% too low."], "members": [{"member": "Hf₀.₅Zr₀.₅O₂ in hafnia's polar orthorhombic form, with Hf and Zr in alternate (001) planes", "note": "In r²SCAN it lies 34% above the host's phonon bands. The light atom with the largest share is C (60%), which is nearest to O at 1.39 Å and O at 1.39 Å.", "r²SCAN": 1053.0, "HSE06": 1102.0, "PBEsol": 1043.0, "RPBE": 1028.0}, {"member": "monoclinic ZrO₂", "note": "In r²SCAN it lies 33% above the host's phonon bands. The light atom with the largest share is C (62%), which is nearest to O at 1.37 Å and O at 1.41 Å.", "r²SCAN": 1074.0, "HSE06": 1125.0, "PBEsol": 1075.0, "RPBE": 1050.0}], "agreement": {"margin": 10.0, "all methods": {"on_each_member's_sign": {"agree": 2, "disagree": 0}, "on_each_pair's_order": {"agree": 1, "disagree": 0}}, "HSE06 against r²SCAN": {"on_each_member's_sign": {"agree": 2, "disagree": 0}, "on_each_pair's_order": {"agree": 1, "disagree": 0}, "mean_difference": 50.0, "mean_absolute_difference_as_percent_of_the_mean_size": 4.7, "mean_absolute_difference_in_changes_between_members_as_percent_of_their_mean_size": 9.5}, "PBEsol against r²SCAN": {"on_each_member's_sign": {"agree": 2, "disagree": 0}, "on_each_pair's_order": {"agree": 1, "disagree": 0}, "mean_difference": -4.5, "mean_absolute_difference_as_percent_of_the_mean_size": 0.5, "mean_absolute_difference_in_changes_between_members_as_percent_of_their_mean_size": 52.4}, "RPBE against r²SCAN": {"on_each_member's_sign": {"agree": 2, "disagree": 0}, "on_each_pair's_order": {"agree": 1, "disagree": 0}, "mean_difference": -24.5, "mean_absolute_difference_as_percent_of_the_mean_size": 2.3, "mean_absolute_difference_in_changes_between_members_as_percent_of_their_mean_size": 4.8}}}]}